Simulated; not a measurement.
{"what": "One Kr atom of 25 eV hits Si(100)-(2×1), with one Br on each dimer atom, along the normal, as an ion from a plasma would", "aimed_at": "point 1 of an evenly scattered sequence", "series": "Other records change one of the energy, the projectile, the angle, the aim and the surface.", "method": "Born–Oppenheimer dynamics on r²SCAN forces from plane-wave PAW DFT in VASP, at a cutoff of 400 eV, with the PAW files Si_GW, H_GW, Br_GW and Kr_GW, the Γ point, Gaussian smearing of 0.08 eV and no dipole correction. Our script moved the atoms by velocity Verlet, with a varying time step. The slab was relaxed in r²SCAN, to forces of 0.04 eV/Å, and starts at rest, with no thermal or zero-point motion. The Kr arrives as a neutral atom with 25 eV far from the surface, and stands for an ion that has been neutralised on its way in. The atoms at the slab's back are on weak springs, with friction and a mass of at least 16 daltons, so that they take up the shock as a deep solid would. Atoms over 6.1 Å to the side of the first contact have a weaker friction, which takes up what would have spread sideways, unless the projectile has touched them or they're off their sites. Spin-polarised states are tried as atoms come loose. They're also tried every 70 steps while a bond is broken. If a trial's state is lower, and the atom or group that gains the moment is loose, that gets the difference back as motion, having been pulled back by too high a state. Otherwise the difference is lost. Whatever comes clear of the slab is taken out of the cell, and its energy is corrected for the rest of its way by calculating it and the slab apart. The run ends 60 fs after the last atom had 1 eV or was on its way out, or at a limit of time or steps. It goes on for up to 510 fs after the hardest collision while a halogen, or a projectile heavier than He, is driven in and most of the energy is potential, since it may then rebound. If a bond has changed, an atom other than H is over 2 Å from its place, or the slab has gained or lost an atom, it's then relaxed with its back held, which is a sudden quench.", "surface": "The slab was cut from the bulk crystal, with 7 atomic layers and an H-capped back. The lowest 2 layers and their H are held. For this impact it was repeated sideways, to 2 times the area and thickened by 2.7 Å of its crystal. The cell is Si₁₄₄Br₁₆H₃₂, over 236 Å², and 13.7 Å thick. Here only 64 atoms count as its back, and the rest are free.", "known_errors": "This is one trajectory, and no yield or mean. The first collision changes smoothly with the aim and the energy, but what leaves and what damage stays can change wholly with a shift of a few tenths of an Å, as a real surface's vibrations would bring. The surface is undamaged, where one under a plasma is soon disordered. The electrons stay in their ground state, so an ion's neutralisation energy and any heating of the electrons are left out. Along the part of its path that lies no more than 1 Å outside the slab, Lindhard and Scharff's formula puts the projectile's loss to them at 0.7 eV (3% of its energy), which is only a rough guide for so slow an atom. The usual cells' sizes and frictions were tested with the learned potential NEP89 and a ZBL repulsion, on 780 impacts of Ar at 25 to 75 eV on 13 surfaces, against cells of about 800 to 1,500 atoms, which for the amorphous ones were wider but no deeper. The projectile's fate was the same in 97%, and the energy that it kept differed by a mean 0.4% of the impact's. Where either cell lost an atom off its top, both lost as many in about 70%. The counts of broken bonds differed by 28% of their mean. This sort of impact hasn't been checked against measurements.", "depths": "Depths count down from the host's top, which is the highest atom of its own elements in the slab at rest, outside any loose molecule, and are negative above that. Bonds are judged by distance.", "first_atoms_near_the_line_of_flight_in_r²SCAN": [{"atom": "Br", "depth_Å": -2.1, "off_the_line_by_Å": 0.93, "bonded_to": "1 Si", "its_shortest_bond_Å": 2.22, "Bader_charge_e": -0.65}, {"atom": "Si", "depth_Å": 0.0, "off_the_line_by_Å": 0.7, "bonded_to": "3 Si and 1 Br", "its_shortest_bond_Å": 2.22, "Bader_charge_e": 0.69}, {"atom": "Si", "depth_Å": 1.2, "off_the_line_by_Å": 1.33, "bonded_to": "4 Si", "its_shortest_bond_Å": 2.35}, {"atom": "Si", "depth_Å": 2.69, "off_the_line_by_Å": 1.8, "bonded_to": "4 Si", "its_shortest_bond_Å": 2.33}], "outcome_in_r²SCAN": "The Kr is reflected, and keeps 1.67 eV (6.7% of its energy). Nothing else leaves within 680 fs. No bond is left broken or new.", "the_trajectory_in_r²SCAN": {"fs": 680, "steps": 240, "the_projectile's_greatest_depth_Å": -1.54, "its_closest_approaches_Å": {"Br": 1.87, "Si": 2.57}, "what_came_clear": [{"what": "Kr", "through": "the top", "clear_after_fs": 383, "kinetic_energy_far_away_eV": 1.67, "degrees_from_the_normal": 13, "turned_by_degrees": 167, "cost_of_the_rest_of_its_way_when_taken_out_eV": 0.03}], "greatest_kinetic_energy_of_one_of_the_slab's_atoms_eV": {"Si": {"in_the_trajectory": 1.72, "from_a_head-on_collision_of_two_free_atoms": 18.8}, "Br": {"in_the_trajectory": 13.57, "from_a_head-on_collision_of_two_free_atoms": 24.99}}, "where_the_energy_is_at_the_end_eV": {"the_motion_of_all_that_left": 1.67, "the_motion_of_all_that_stayed": 6.11, "potential_energy": 8.3, "taken_up_by_friction": 8.95, "lost_by_the_total's_error": -0.02}, "some_steps": {"columns": ["fs", "the projectile's depth, Å", "its kinetic energy, eV", "its nearest atom, Å", "the slab's kinetic energy, eV", "the potential energy, eV"], "rows": [[1.3, -6.0, 25.02, "Br 4.01", 0.0, -0.02], [9.8, -5.35, 24.98, "Br 3.38", 0.0, 0.02], [18.4, -4.7, 24.42, "Br 2.77", 0.01, 0.58], [27.3, -4.06, 20.92, "Br 2.20", 0.19, 3.89], [37.7, -3.44, 10.42, "Br 1.87", 3.89, 10.75], [53.6, -2.95, 7.13, "Br 2.55", 14.46, 3.35], [69.5, -2.63, 6.57, "Br 2.78", 14.96, 3.41], [106.9, -2.02, 2.72, "Br 2.48", 10.93, 11.29], [190.9, -1.6, 0.49, "Si 3.11", 8.42, 15.25], [307.9, -3.06, 1.54, "Si 3.18", 6.41, 14.3], [373.9, -4.32, 1.7, "Si 4.15", 7.35, 12.11], [415.9, null, null, null, 8.55, 10.18], [667.9, null, null, null, 5.78, 8.83]]}}, "the_hardest_collision": {"about": "The step with the greatest force on the projectile, before anything had left. Its potential energy counts from the slab at rest and the projectile far away, and is a single point in each method on r²SCAN's structures. ", "fs": 37.7, "depth_Å": -3.44, "nearest_atom": "Br", "distance_Å": 1.87, "r²SCAN_force_eV_per_Å": 28.4, "the_projectile's_kinetic_energy_eV": 10.42, "potential_energy_eV": {"r²SCAN": 10.75, "r²SCAN+rVV10": 10.6, "PBEsol": 9.97, "RPBE": 10.93}, "the_methods'_spread": "0.96 eV, which is 4% of the impact's energy"}, "starting_structure": {"about": "36 atoms at and beneath the first contact, relaxed in r²SCAN. All places are in Cartesian Å, with x and y from the aim, and z from the host's top. The line of flight crosses x = y = 0 at z = 4.09.", "cell": [[10.872, 10.872, 0.0], [-10.872, 10.872, 0.0], [0.0, 0.0, 27.7]], "r²SCAN_gap_on_these_k-points_eV": 1.2, "atoms": ["Br 0.93 0.06 2.10", "Br -1.79 -2.66 2.10", "Br -1.81 2.79 2.10", "Br 3.63 -2.65 2.10", "Br -4.53 0.07 2.10", "Br 3.64 2.78 2.10", "Br 0.91 -5.36 2.10", "Br 0.91 5.51 2.10", "Si 0.41 0.57 0.00", "Si -1.30 2.28 -0.01", "Si -2.31 -2.15 0.00", "Si -4.01 -0.44 -0.01", "Si 3.13 3.29 0.00", "Si 1.42 5.00 -0.01", "Si 4.14 -3.16 -0.01", "Si 1.42 -5.87 -0.01", "Si -0.51 -1.23 -1.20", "Si 2.21 1.49 -1.20", "Si -3.23 -3.94 -1.20", "Si -3.09 1.36 -1.21", "Si -0.38 4.08 -1.21", "Si 2.34 -4.08 -1.21", "Si 5.06 -1.36 -1.21", "Si -5.81 -1.36 -1.21", "Si 0.91 -2.65 -2.45", "Si 3.63 0.07 -2.45", "Si -4.52 2.79 -2.45", "Si -1.80 -5.37 -2.45", "Si -1.80 0.06 -2.69", "Si 0.92 2.78 -2.69", "Si -4.52 -2.66 -2.69", "Si 2.28 -1.29 -3.84", "Si -0.44 -4.01 -3.84", "Si -0.44 1.42 -4.02", "Si -3.16 -1.30 -4.02", "Si 0.95 0.03 -5.29"]}, "run_times": ["r²SCAN relaxation in VASP (192 atoms): 1,240 s on 32 vCPUs (AMD EPYC).", "single points of a free atom or molecule in VASP, in several spin states (r²SCAN) (1 atoms): 33 s on 16 vCPUs (AMD EPYC).", "a leg of a r²SCAN trajectory in VASP, 4 runs (193 atoms): 6,341 to 7,417 s each on 32 vCPUs (AMD EPYC, Intel Xeon).", "single points in VASP (r²SCAN, r²SCAN+rVV10, PBEsol, RPBE), 2 runs (192 to 193 atoms): 563 to 1,303 s each on 32 vCPUs (AMD EPYC).", "single points of a free atom or molecule in VASP, in several spin states (r²SCAN, r²SCAN+rVV10, PBEsol, RPBE) (1 atoms): 46 s on 16 vCPUs (AMD EPYC).", "r²SCAN relaxation in VASP, after an impact (192 atoms): 4,815 s on 32 vCPUs (AMD EPYC).", "r²SCAN single point in VASP, with Bader's charges by critic2 (192 atoms): 284 s on 32 vCPUs (AMD EPYC)."]}